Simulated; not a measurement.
{"property": "local vibrational modes of a defect", "host": "wurtzite GaN", "formula": "GaN", "defect": "Zn on a site of Ga paired with an interstitial H", "symbol": "Zn_Ga–H_i", "charge": "0", "space_group_of_the_host": "P6_3mc", "series": ["Local modes of an interstitial H paired with another defect, in wurtzite GaN", "Local modes of Zn_Ga–H_i in wurtzite GaN, by charge", "Local modes of Zn_Ga–H_i(0) across hosts"], "method": "Every value is calculated by DFT, and not measured, in the plane-wave PAW program VASP 6.6.1, and is in the meta-GGA r²SCAN unless it's under another method's name. The cell has 72 sites, on the lattice of r²SCAN in our DFT code, with one mean-value k-point, a cutoff of 500 eV and the PAW files Ga_d_GW, H_GW, N_GW_new and Zn_GW. Each run began with a rough one in PBEsol. The form and spin that it starts from were the lowest at this charge in HSE06, in a search of many sites, shapes and spins in our DFT code, on an earlier build, in which this charge is stable for some Fermi levels. That leaves out states whose carrier spreads into the host's bands. Such a search misses a lower form in about 4% of cases. r²SCAN relaxed that start, and moved the light atom (H#1) by ±0.02 Å along three axes. The other force constants began as the perfect supercell's in r²SCAN, with guessed springs for new bonds. Those that a local mode needs were then calculated, by further moves along it, until at least 95% of it lay along calculated moves. That analysis is by our own code. To compare methods, the screened hybrid HSE06 and the GGAs PBEsol and RPBE were each set to relax the defect in that cell, and to move it there along the highest of those modes, up to three (only the highest of a degenerate set), allowing for a small change in their shape. All keep that one lattice. Each method's own would change its values. A stretch's anharmonic levels solve Schrödinger's equation on r²SCAN's curve along that mode alone. That leaves out its coupling to bends, rotation and the neighbours' own motion, which matters most for H between two atoms or in a strong hydrogen bond. There is no dispersion term, spin–orbit coupling, temperature or zero-point expansion of the lattice.", "lab_check": "For modes of H, r²SCAN passed a check against 43 measured lines, mostly stretches, in Si, Ge, III–V and II–VI compounds and oxides. Taking the anharmonic fundamental where one is given, it was 3.3% off on average and 12% at worst, and its changes between defects in one host were 15% off, with the right sign in all 61 that were over 3%. Ten of those stretches have only a harmonic value, which was 5% too high on average. With the same anharmonic shifts, HSE06 was about 4% off (mostly too high), PBEsol 6% (mostly too low) and RPBE 3%. Over both H and heavier atoms, 45 isotope shifts were 4.6% off. Most of the measured lines were read in abstracts, reviews and tables, and no mode in a gap of the host's bands was among them.", "known_error": "In 95 defects in oxides, nitrides and other crystals with wide gaps, a cell of about twice this size changed local modes by 0.5% on average and 2.6% at most, but for one that relaxed otherwise. A 2×2×2 k-mesh changed those of about 120 defects by 0.2% on average and 3% at most. Harder PAW files at 950 eV changed 115 defects' modes by 0.5% on average and 7% at most. Moving every atom changed three defects' by at most 0.2%. A mode near a band's edge can count as local in one cell and not in another, and one can be missed if it's weakly localised, above all in a gap, or if it lies mostly on a displaced neighbour. Under 1,000 cm⁻¹ HSE06's values, which come from its forces, are now and then rough. ", "definitions": "A local mode here lies outside the perfect crystal's phonon bands (over 1% above their top, or in a gap and 2.5% clear of them), and has at least 30% of its kinetic energy on the light atoms and their neighbours. The defect's other atoms may have modes of their own, which are given apart, and only where they were calculated and lie over 2% above the bands. The point group is that of the atoms within about 3 Å of the defect, to 0.05 Å. Modes that it makes degenerate are given as one, at their mean, since the cell's shape and its k-points can split them, and can lower the point group too. Wavenumbers are harmonic unless they're called anharmonic, and are for each element's commonest isotope. Whether a mode shows in infrared absorption or Raman scattering isn't calculated. A light atom's force constants and own wavenumbers are with every other atom held, along its three principal axes, and aren't lines of a spectrum. Its quartiles are those of the wavenumbers among which its kinetic energy along that axis is shared once all atoms move. Inside the host's bands these are rough, since they rest mostly on the perfect crystal's force constants, and are no sharp lines. A small v is a vacancy.", "structure_in_r²SCAN": {"shape": "One H lies between the sites, with 1 N at 1.01 Å. One Zn lies 0.61 Å from a 4-fold site of Ga, with 1 H at 1.81 Å and 3 N at 1.93 to 1.94 Å. Those two atoms are 1.81 Å apart.", "point_group": "C3v", "atoms_Å": {"H#1": "0.000 0.000 0.000", "N#2": "0.000 -0.001 1.013", "Zn#3": "0.000 -0.001 -1.812"}, "largest_force_left_eV/Å": 0.008}, "electrons_in_r²SCAN": {"net_spin_μB": 0, "least_gap_within_one_spin_at_the_k_point_eV": 3.54, "energies_of_other_net_spins_above_it_unrelaxed_eV": {"2 μB": 3.5}}, "top_of_the_host's_phonon_bands_in_r²SCAN": "742 cm⁻¹, from the force constants of a perfect cell of 156 sites. Those lack the long-range field of the longest longitudinal optical waves, which may lie higher, or in a gap. Without that field a gap among the optical bands can also close, and a mode in it then isn't listed.", "local_modes": [{"r²SCAN_wavenumber_cm⁻¹": 3511, "degeneracy": 1, "lies": "373% above the host's phonon bands", "motion": "It mainly stretches N#2–H#1.", "shares_of_its_kinetic_energy": {"H#1": 0.94, "N#2": 0.06}, "moves_for_a_longest_of_1": {"H#1": "0.00 0.00 -1.00", "N#2": "0.00 0.00 0.07"}, "changes_of_bonds_with_those_moves": {"H#1–N#2": 1.07, "H#1–Zn#3": -1.0}, "direction_of_H#1's_move": "0° from the c axis", "isotopes_in_r²SCAN": [{"change": "D in place of H at H#1", "wavenumber_cm⁻¹": 2554, "shift_cm⁻¹": -956.4, "ratio_of_H's_to_D's": 1.374}, {"change": "¹⁵N in place of ¹⁴N at N#2", "wavenumber_cm⁻¹": 3504, "shift_cm⁻¹": -6.6}], "anharmonic_in_r²SCAN": {"fundamental_cm⁻¹": 3387, "change_from_the_harmonic_%": -3.5, "first_overtone_cm⁻¹": 6667, "fundamental_with_D_cm⁻¹": 2487, "ratio_of_H's_to_D's": 1.362, "change_in_N#2–H#1_in_Å_and_energy_in_eV": ["-0.257 2.632", "-0.129 0.471", "0.000 0.000", "0.129 0.271", "0.257 0.870", "0.386 1.635"]}, "by_method_cm⁻¹": {"r²SCAN": 3511, "HSE06": 3621, "PBEsol": 3388, "RPBE": 3474}, "methods'_range_as_%_of_their_mean": 6.6}, {"r²SCAN_wavenumber_cm⁻¹": 753, "degeneracy": 2, "split_in_this_cell_into_cm⁻¹": [754, 753], "lies": "2% above the host's phonon bands, but so near them that the longest longitudinal optical waves, which the cell lacks, may reach it", "shares_of_its_kinetic_energy": {"H#1": 0.34, "N#2": 0.29}, "isotopes_in_r²SCAN": [{"change": "D in place of H at H#1", "no_value": "It then mixes with other modes, or no longer counts as local."}], "by_method_cm⁻¹": {"r²SCAN": 754, "HSE06": 759, "PBEsol": 732, "RPBE": 735}, "methods'_range_as_%_of_their_mean": 3.6}, {"r²SCAN_wavenumber_cm⁻¹": 504, "degeneracy": 1, "lies": "in the gap between the host's phonon bands, from 342 to 538 cm⁻¹", "motion": "It's mostly a motion of other atoms, with under a tenth of its kinetic energy on H#1.", "shares_of_its_kinetic_energy": {"N#2": 0.7, "H#1": 0.04}, "moves_for_a_longest_of_1": {"H#1": "0.02 -0.01 0.91", "N#2": "0.00 0.00 1.00", "Zn#3": "0.00 0.00 -0.06"}, "changes_of_bonds_with_those_moves": {"H#1–Zn#3": 0.97}, "isotopes_in_r²SCAN": [{"change": "D in place of H at H#1", "wavenumber_cm⁻¹": 494, "shift_cm⁻¹": -10.6, "ratio_of_H's_to_D's": 1.021}, {"change": "¹⁵N in place of ¹⁴N at N#2", "wavenumber_cm⁻¹": 492, "shift_cm⁻¹": -12.3}], "by_method_cm⁻¹": {"r²SCAN": 504, "HSE06": 504, "PBEsol": 493, "RPBE": 500}, "methods'_range_as_%_of_their_mean": 2.1}], "light_atoms_in_r²SCAN": [{"atom": "H#1", "neighbours_Å": {"N#2": 1.013, "Zn#3": 1.812}, "angle_between_them_°": 180, "principal_axes": [{"axis": "0.00 0.00 1.00", "force_constant_eV/Å²": 43.1, "own_wavenumber_cm⁻¹": 3411, "quartiles_cm⁻¹": [3510, 3510, 3510]}, {"axis": "0.57 0.82 0.00", "force_constant_eV/Å²": 1.57, "own_wavenumber_cm⁻¹": 650, "quartiles_cm⁻¹": [560, 660, 750]}, {"axis": "0.82 -0.57 0.00", "force_constant_eV/Å²": 1.56, "own_wavenumber_cm⁻¹": 649, "quartiles_cm⁻¹": [560, 660, 750]}], "harmonic_zero_point_energy_saved_by_D_meV": 83}], "bonds_by_method_Å": {"H#1–N#2": {"r²SCAN": 1.013, "HSE06": 1.007, "PBEsol": 1.027, "RPBE": 1.017}}, "host_crystal": {"primitive_cell_Å": ["3.1839 0.0000 0.0000", "-1.5920 2.7574 0.0000", "0.0000 0.0000 5.1846"], "supercell_matrices": {"72 sites": [[-2, 1, 1], [2, -1, 1], [3, 3, 1]]}}, "run_times": ["r²SCAN relaxation, force constants and local modes, in VASP, in the small cell (73 atoms): 4,191 s on 16 vCPUs (Intel Xeon).", "HSE06 relaxation and displacements, in VASP, in the small cell (73 atoms): 2,474 s on 32 vCPUs (Intel Xeon).", "PBEsol relaxation and displacements, in VASP, in the small cell (73 atoms): 771 s on 16 vCPUs (AMD EPYC).", "RPBE relaxation and displacements, in VASP, in the small cell (73 atoms): 699 s on 16 vCPUs (AMD EPYC).", "r²SCAN single point at another spin, in VASP, in the small cell (73 atoms): 273 s on 16 vCPUs (AMD EPYC)."]}